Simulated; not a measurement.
{"formula": "Ta4BTe4", "space_group": "Pbam", "property": "Bader charges", "method": {"name": "r²SCAN+rVV10, with Bader's analysis of the density", "program": "our DFT code", "known_error": "In our tests on over 100 crystals, our DFT code's and VASP's mean charges of an element differed by 0.01 e in the median, and by about 0.3 e at most, in perchlorates, where our DFT code's match a calculation with all the electrons."}, "notes": ["Sites are numbered by element in the order of the structure's list, and are given only where an element's atoms differ by 0.05 e or more.", "A Bader charge is not an oxidation state: in a salt it's usually smaller, and in an alloy it also counts how the atoms share the space.", "Our own script averages the atoms' charges, and gives any maximum of the density on a bond between two like atoms of a non-metal or metalloid to those atoms.", "Electrons between the atoms, as in an electride, count as an atom's unless the density has a maximum there.", "The values leave out spin–orbit coupling."], "structure": {"cell": {"a": 10.528, "b": 18.007, "c": 4.7}, "sites": [["Ta", "4g", 0.055, 0.1124, 0], ["Ta", "4g", 0.1943, 0.9699, 0], ["Ta", "4h", 0.102, 0.8954, 0.5], ["Ta", "4h", 0.1815, 0.0602, 0.5], ["B", "4e", 0, 0, 0.2763], ["Te", "4g", 0.1809, 0.8126, 0], ["Te", "4g", 0.1737, 0.6086, 0], ["Te", "4h", 0.0963, 0.2093, 0.5], ["Te", "4h", 0.1417, 0.4411, 0.5]], "relaxed_in": "r²SCAN+rVV10", "starting_structure": "a guess, made by putting other elements into another crystal's structure, and relaxing or resizing it with learned potentials"}, "values": {"mean_charges_e": {"Ta": 1.01, "B": -1.32, "Te": -0.68}, "charges_of_unlike_sites_e": {"Ta1": 0.97, "Ta2": 0.97, "Ta3": 1.05, "Ta4": 1.05}, "mean_basin_volumes_Å3": {"Ta": 14.8, "B": 10.4, "Te": 38.3}}, "ground_state": {"method": "r²SCAN+rVV10", "program": "our DFT code", "energy_above_hull_meV_per_atom": 10, "magnetic_order": "none"}, "run_times": {"this_property": ["Our DFT code, r²SCAN+rVV10 single point with Bader charges (36 atoms, 112 k-points): 3.1 min on 16 vCPUs (Intel Xeon)."]}}